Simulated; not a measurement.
{"formula": "Cs2NbSBr5", "space_group": "I4mm", "property": "band gap", "method": {"name": "HSE06, without phonons or spin–orbit coupling, but for the values that name the coupling", "program": "dft", "known_error": "We have no test on such crystals, and in our tests on other compounds of early transition metals HSE06 was usually wider than the measured gap, mostly an edge of absorption, by 0.4 to 1.0 eV."}, "notes": ["The change that spin–orbit coupling makes to the gap is from HSE06 made self-consistent with it.", "Coordinates of k are in the reciprocal axes of the conventional cell."], "values": {"band_gap_eV": 2.31, "gap_type": "indirect", "valence_top_at": "Γ", "conduction_bottom_at": "zone-boundary point k = (0, 0, 1)", "least_direct_gap_eV": 2.37, "least_direct_gap_at": "Γ", "band_gap_with_spin_orbit_eV": 2.2, "least_direct_gap_with_spin_orbit_eV": 2.26}, "structure": {"cell": {"a": 7.438, "c": 10.81}, "sites": [["Cs", "4b", 0, 0.5, 0], ["Nb", "2a", 0, 0, 0.2253], ["S", "2a", 0, 0, 0.023], ["Br", "2a", 0, 0, 0.4844], ["Br", "8c", 0.2436, 0.2436, 0.2514]], "relaxed_in": "r²SCAN+rVV10", "starting_structure": "a guess, made by putting other elements into another crystal's structure, and relaxing or resizing it with learned potentials"}, "ground_state": {"method": "r²SCAN+rVV10", "program": "dft", "energy_above_hull_meV_per_atom": 0, "band_gap_eV": 1.54, "magnetic_order": "none"}, "run_times": {"this_property": ["HSE06 single point with band energies (9 atoms, 3×3×3 k-mesh, bands at 5 k-points): 19 s on 16 vCPUs (Intel Xeon).", "r²SCAN+SOC single point with band energies (9 atoms, 3×3×3 k-mesh, with a search for the band edges over many further k-points): 5 s on 16 vCPUs (AMD EPYC).", "HSE06+SOC single point with band energies (9 atoms, 3×3×3 k-mesh, bands at 1 k-point): 59 s on 16 vCPUs (Intel Xeon).", "r²SCAN single point, 2 runs (9 atoms): 8 s (3×3×3 k-mesh) and 14 s (5×5×5 k-mesh) on 4 vCPUs (Intel Xeon).", "r²SCAN single point with band energies, 2 runs (9 atoms, 3×3×3 k-mesh): 8 s (bands at 6 k-points) and 20 s (bands at 43 k-points) on 4 vCPUs (Intel Xeon).", "Together these used 25 vCPU-minutes."]}}